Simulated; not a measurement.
{"series": "Adsorption of water and the alcohols, ROH, on chlorinated monoclinic HfO₂(-111), with 2.3 terminal Cl and 6.9 bridging Cl per nm², beyond DFT", "what_changes": "the group R", "about": "These values are gathered from the members' own records, and the series may have further members that aren't given here. A pair of members is compared in the methods that have both. The methods disagree on it if two put it in opposite orders, each by more than any stated margin, and it's otherwise too close to tell if one is within that margin. Signs are counted likewise. A percentage is null where the mean size is within the margin. Agreement between methods doesn't show that they're right.", "quantities": [{"quantity": "adsorption energy, in eV", "methods_and_checks": ["Plane-wave PAW DFT, with one adsorbate in a periodic slab's cell. A learned potential proposed the poses, r²SCAN+rVV10 relaxed the best, and the other functionals took its lowest structure, which they relaxed again on metals and left as it was elsewhere, so another form may be lower in them. Each value is for the lowest structure found in which the adsorbate stays whole, counted from the clean slab and the free adsorbate, and is negative for binding. A member that reacted in every start, or in effect in its lowest structure, is missing. Reactions weren't searched for and no barrier was calculated, so a member with no remark on a lower product may be only metastable too. Members can also differ in their cell, as each one's coverage shows, and unlike surfaces in their slab's thickness and in how fully they're ended. The methods beyond DFT are single points on r²SCAN+rVV10's structures. The RPA takes the whole slab and PBEsol's orbitals, and rSE adds renormalised single excitations. A CCSD(T)-corrected value is RPA+rSE's on the slab, or failing that r²SCAN+rVV10's, plus CCSD(T)'s difference from it on a capped cluster."], "members": [{"member": "H2O", "note": "0.8 per nm²; O bonded to the surface's Hf at 2.54 Å, hydrogen-bonded; in r²SCAN+rVV10 its class is unchecked against measurements; in RPA+rSE its class is unchecked against measurements", "RPA+rSE": -0.44, "RPA": -0.29, "r²SCAN+rVV10": -0.39, "rev-vdW-DF2": -0.3, "RPBE-D3": -0.15, "HSE06-D3": -0.33, "ωB97M-V": -0.38}, {"member": "EtOH", "note": "0.8 per nm²; O bonded to the surface's Hf at 2.41 Å, hydrogen-bonded; in r²SCAN+rVV10 its class is unchecked against measurements; in RPA+rSE its class is unchecked against measurements", "RPA+rSE": -0.68, "RPA": -0.52, "r²SCAN+rVV10": -0.61, "rev-vdW-DF2": -0.51, "RPBE-D3": -0.35, "HSE06-D3": -0.58, "ωB97M-V": -0.64}], "agreement": {"margin": 0.05, "all methods": {"on_each_member's_sign": {"agree": 2, "disagree": 0}, "on_each_pair's_order": {"agree": 1, "disagree": 0}}, "RPA against RPA+rSE": {"on_each_member's_sign": {"agree": 2, "disagree": 0}, "on_each_pair's_order": {"agree": 1, "disagree": 0}, "mean_difference": 0.155, "mean_absolute_difference_as_percent_of_the_mean_size": 27.7, "mean_absolute_difference_in_changes_between_members_as_percent_of_their_mean_size": 4.2}, "r²SCAN+rVV10 against RPA+rSE": {"on_each_member's_sign": {"agree": 2, "disagree": 0}, "on_each_pair's_order": {"agree": 1, "disagree": 0}, "mean_difference": 0.06, "mean_absolute_difference_as_percent_of_the_mean_size": 10.7, "mean_absolute_difference_in_changes_between_members_as_percent_of_their_mean_size": 8.3}, "rev-vdW-DF2 against RPA+rSE": {"on_each_member's_sign": {"agree": 2, "disagree": 0}, "on_each_pair's_order": {"agree": 1, "disagree": 0}, "mean_difference": 0.155, "mean_absolute_difference_as_percent_of_the_mean_size": 27.7, "mean_absolute_difference_in_changes_between_members_as_percent_of_their_mean_size": 12.5}, "RPBE-D3 against RPA+rSE": {"on_each_member's_sign": {"agree": 2, "disagree": 0}, "on_each_pair's_order": {"agree": 1, "disagree": 0}, "mean_difference": 0.31, "mean_absolute_difference_as_percent_of_the_mean_size": 55.4, "mean_absolute_difference_in_changes_between_members_as_percent_of_their_mean_size": 16.7}, "HSE06-D3 against RPA+rSE": {"on_each_member's_sign": {"agree": 2, "disagree": 0}, "on_each_pair's_order": {"agree": 1, "disagree": 0}, "mean_difference": 0.105, "mean_absolute_difference_as_percent_of_the_mean_size": 18.8, "mean_absolute_difference_in_changes_between_members_as_percent_of_their_mean_size": 4.2}, "ωB97M-V against RPA+rSE": {"on_each_member's_sign": {"agree": 2, "disagree": 0}, "on_each_pair's_order": {"agree": 1, "disagree": 0}, "mean_difference": 0.05, "mean_absolute_difference_as_percent_of_the_mean_size": 8.9, "mean_absolute_difference_in_changes_between_members_as_percent_of_their_mean_size": 8.3}}}]}